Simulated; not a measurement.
{"formula": "MgRh2B2", "space_group": "Fddd", "property": "orbital make-up of the electronic states", "method": {"name": "r²SCAN, with Löwdin's projections of the states", "program": "our DFT code", "known_error": "In our tests on 61 crystals, our DFT code and VASP agreed within 0.05 eV on a centre and 1 point on a share nine times in ten, but another choice of orbitals often changes a share by 10 to 60% of itself, and typically moves a centre by 0.1 eV, or by 0.3 for an early metal's d and 0.7 for a metal's p."}, "notes": ["Our DFT code projects the states on free atoms' orbitals, made orthogonal by Löwdin's method, and our own script averages over energy, so counts and shares are approximate.", "A shell's centre is the mean energy of the middle 80% of its filled states, over all its element's atoms, and its marks are the means around their 10% and 90% points. Its count includes its share of the bonds, so a formally empty shell has one too.", "Energies are from the Fermi level, and states are counted down to −12 eV, or −17 for B 2p. A shell may have gaps between its marks, so its centre is a mean and needn't be a level. Weight in a distant band can pull a mark far out, and the centre too.", "Densities of states are of both spins, and are converged to about 5%, except beside narrow peaks and in dips. Those at the Fermi level are averaged over about 0.1 eV, so beside a steep edge they take in its tail.", "The rest of the states lies in shells that aren't named, such as most elements' outer s, or in no orbital, as between the atoms. Most metals' empty p shells aren't projected on, so their neighbours' counts and shares take in part of that weight."], "caution": "The crystal's structure or ground state is in some doubt; see the notes after the results.", "values": {"filled_shells": {"Rh 4d": {"electrons_per_atom": 8.3, "centre_eV": -3.75, "lower_mark_eV": -6.7, "upper_mark_eV": -1.8}, "B 2p": {"electrons_per_atom": 2.4, "centre_eV": -4.09, "lower_mark_eV": -6.4, "upper_mark_eV": -1.2}}, "states_at_the_fermi_level_per_eV_per_atom": 0.06, "mean_states_per_eV_per_atom_in_ranges_from_the_fermi_level": {"−1.5 to 0 eV": 0.24, "−0.3 to 0 eV": 0.08, "0 to 0.3 eV": 0.093, "0 to 1.5 eV": 0.26}, "shares_at_the_fermi_level_percent": {"B 2p": 49, "Rh 4d": 36, "the rest": 15}, "states_at_the_fermi_level_per_eV_per_atom_of_its_element": {"Rh 4d": 0.054, "B 2p": 0.073}}, "structure": {"origin_choice": 2, "cell": {"a": 5.277, "b": 9.154, "c": 11.06}, "sites": [["Mg", "8a", 0.125, 0.125, 0.125], ["Rh", "16g", 0.125, 0.125, 0.5009], ["B", "16f", 0.125, 0.4477, 0.125]], "relaxed_in": "r²SCAN", "starting_structure": "a guess, made by putting other elements into another crystal's structure, and relaxing or resizing it with learned potentials"}, "ground_state": {"method": "r²SCAN", "program": "our DFT code", "energy_above_hull_meV_per_atom": 62, "magnetic_order": "none"}, "notes_on_the_results": {"notes": ["Within 1.5 eV of the Fermi level the density of states, per eV and atom and averaged over about 0.1 eV, is highest (0.64) at the lower end of that range. Within 1.5 eV of the Fermi level it is lowest (0.053) at −0.05 eV.", "The remaining notes are on the crystal's structure and ground state.", "Another structure of this formula, one built by analogy with a form of BaRh₂B₂, in space group I4/mmm, lies 61 meV per atom below the crystal."]}, "run_times": {"this_property": ["Our DFT code, r²SCAN single point with density of states (10 atoms, 9×9×9 k-mesh, 16×16×16 k-mesh for the density of states): 20 s on 16 vCPUs (AMD EPYC)."]}}